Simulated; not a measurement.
{"material": "Ia-3 Lu₂O₃(110) on Ia-3 Sc₂O₃(110)", "family": "junctions of semiconductors and insulators", "design": {"substrate": "Sc2O3", "film": "Lu2O3", "fit": 1}, "method": "One abrupt interface between two stoichiometric slabs in vacuum, at 0 K, with the film strained to the substrate. Indices are on the axes of each space group's standard setting. Each crystal was relaxed beforehand in r²SCAN+rVV10 in VASP. The learned potential PET-MAD ranked its faces and endings, and with D3 chose the arrangement, and but for magnetic metals and some other magnets set the film's thinning and inner displacements and each slab's far face, which DFT holds as they are. r²SCAN+rVV10 in our DFT code (PAW, 480 eV, dipole correction) relaxed up to 6 Å on each side of the interface, and the same atoms of each slab alone, for up to three pairs of endings. The values are those of the pair with the highest work of separation less the cost of its two cuts, which is the potential's less what the bare slabs gain in DFT. Band edges are those of the unstrained bulk crystals in HSE06, plus any spin–orbit shift from r²SCAN in VASP, lined up by the atoms' potentials in each slab's middle, and followed to the interface along any field there.", "check_against_measurements": {"summary": "The valence offsets were compared with published measurements on 103 pairs, whatever face was measured, and the conduction offsets on 40, many of them derived from measured gaps. They were 0.91 and 0.93 eV off (root mean square). Half of the valence offsets were within 0.38 eV, but 19 missed by over 1 eV, and the worst by 3.9 eV. Sorted afterwards, those with a face that is said to be made neutral by a partly filled plane, or with a warning of a field, did no better than predicting no change, and those with a gap of over 6 eV were about 1.2 eV off. The work and the dipole are unchecked. About a fifth of the library was added after this comparison: most of its magnets, ordered alloys and semimetals, every crystal of over 24 atoms, and those with Pr, Nd or a noble gas.", "properties": {"valence offset": {"bar": "missed, with a mean error in a change of 0.92 eV, against a bar of 0.35 and 1.76 for predicting no change", "least_change_taken_as_resolved": "0.95 eV"}, "conduction offset": {"bar": "missed, with a mean error in a change of 0.70 eV, against a bar of 0.35 and 1.42 for predicting no change", "least_change_taken_as_resolved": "0.95 eV"}}}, "warnings": ["The 4f electrons of Lu are held in the core, as for a trivalent atom, by pslibrary's PAW files with an added f projector that was set by agreement with VASP.", "Only those faces of Sc₂O₃ that have small cells were tried, so it may have one of lower energy.", "Only those faces of Lu₂O₃ that have small cells were tried, so it may have one of lower energy.", "Nothing tests how far the two crystals would react in time, or whether this interface could be grown. Other faces, endings or oxygen contents can give very different values."], "caution": "Some of these results are doubtful; see the notes after them.", "substrate": {"formula": "Sc2O3", "space_group": "Ia-3", "face": "(110)", "cells_in_the_ending": 1, "outer_planes_before_relaxing": "ScO₃, Sc₃O₂ at 0.4 Å, O at 0.6 Å, Sc₃O₃ at 2.0 Å", "on_the_relaxed_bare_face": "each element's outermost atom lies at a depth of 0.0 Å for O and 0.3 Å for Sc", "hse06_gap_eV": 5.69, "r2scan_rvv10_gap_without_spin_orbit_coupling_eV": 4.42, "spin_orbit_coupling_included": false, "bare_ionisation_energy_eV": 6.65, "bare_electron_affinity_eV": 0.97}, "film": {"formula": "Lu2O3", "space_group": "Ia-3", "face": "(110)", "cells_in_the_ending": 1, "outer_planes_before_relaxing": "Lu₃O₃, LuO₃ at 0.4 Å, LuO₃ at 1.8 Å, Lu₃O₂ at 2.2 Å", "on_the_relaxed_bare_face": "each element's outermost atom lies at a depth of 0.0 Å for O and 0.1 Å for Lu", "note": "The lattice lengths are the unstrained crystal's, and the bare levels the strained film's.", "hse06_gap_eV": 5.72, "r2scan_rvv10_gap_without_spin_orbit_coupling_eV": 4.64, "spin_orbit_coupling_included": true, "bare_ionisation_energy_eV": 5.96, "bare_electron_affinity_eV": 0.25}, "fit": "1 cell of Lu₂O₃(110) on 1 of Sc₂O₃(110), with [1-1-1] along [1-1-1], in 68.5 Å² and 220 atoms; the film is strained by −3.9% and −3.9% in the plane and +3.8% along its normal", "values": {"valence_offset_eV": -0.0, "conduction_offset_eV": 0.03, "work_of_separation_J_per_m2": 3.51, "shortest_distance_across_A": 2.11, "interface_dipole_eV": -0.69, "alignment": "between types I and II, as the two valence edges are nearly level"}, "standard_errors": {"work_of_separation_J_per_m2": 0.02, "valence_offset_eV": 0.02, "conduction_offset_eV": 0.02, "interface_dipole_eV": 0.22, "shortest_distance_across_A": 0.01}, "definitions": {"valence_offset_eV": "The film's valence edge less the substrate's.", "conduction_offset_eV": "The film's conduction edge less the substrate's.", "work_of_separation_J_per_m2": "The energy to part the interface into two relaxed slabs, with the film still strained.", "shortest_distance_across_A": "The shortest distance between an atom of the substrate and one of the film.", "interface_dipole_eV": "How far joining raises the film's levels against the substrate's, from where a common vacuum level puts them.", "standard_errors": "Rough allowances for tied endings, a field in a slab, charge in r²SCAN's bands or a semimetal's gap on the k-mesh. They aren't statistical, and leave out the method's own error."}, "search": ["the learned potential PET-MAD, with D3's dispersion, relaxed 128 placings of 4 pairs of endings, and has a work of separation of 3.45 J/m² for this one", "Sc₂O₃ ends, before relaxing and in one cell of its face, in ScO₃, Sc₃O₂ at 0.4 Å, O at 0.6 Å, Sc₃O₃ at 2.0 Å", "Lu₂O₃ ends, before relaxing and in one cell of its face, in Lu₃O₃, LuO₃ at 0.4 Å, LuO₃ at 1.8 Å, Lu₃O₂ at 2.2 Å"], "other_endings": ["in the same DFT with Sc₂O₃ ending in Sc₃O₃, ScO₃ at 0.4 Å, ScO₃ at 1.8 Å, Sc₃O₂ at 2.1 Å and Lu₂O₃ ending in LuO₃, Lu₃O₂ at 0.4 Å, O at 0.6 Å, Lu₃O₃ at 2.0 Å, which ranks 0.03 J/m² behind: valence offset +0.05 eV, conduction offset +0.08 eV, dipole −0.26 eV and work of separation 3.47 J/m², with a bare ionisation energy of 6.50 eV for Sc₂O₃, a bare ionisation energy of 6.20 eV for Lu₂O₃ and O–Sc nearest across (its joined cell's furthest atom, of O, moved 0.08 Å)", "in the same DFT with Sc₂O₃ ending in Sc₃O₃, ScO₃ at 0.4 Å, ScO₃ at 1.8 Å, Sc₃O₂ at 2.1 Å, which ranks 0.36 J/m² behind: valence offset −0.09 eV, conduction offset −0.06 eV, dipole −0.63 eV and work of separation 3.15 J/m², with a bare ionisation energy of 6.50 eV for Sc₂O₃ and O–Sc nearest across (its joined cell's furthest atom, of O, moved 0.35 Å)", "another pair of endings ties with the first, in this ranking or in the potential's alone, so its values could have come first"], "bonding": "shortest distance across 2.11 Å (O–Sc, the film's atom first); contacts within 1.17 times their covalent radii and 0.7 Å of both atoms' shortest: O–Sc 8.8 per nm² at 2.11–2.17 Å, Lu–O 8.8 per nm² at 2.14–2.26 Å", "structure": {"cell_A": [[8.523, 0.0, 0.0], [-2.841, 8.035, 0.0], [0.0, 0.0, 51.84]], "symbols": "Sc O O O Sc Sc O O O Sc O Sc O O Sc Sc O Sc O O Sc O O O Sc Sc O O O Sc O Sc O O Sc Sc O Sc O O Sc O O O Sc Sc O O O Sc O Sc O O Sc Sc O Sc O O Sc O O O Sc Sc O O O Sc O Sc O O Sc Sc O Sc O O Sc O O O Sc Sc O O O Sc O Sc O O Sc Sc O Sc O O Sc O O O Sc Sc O O O Sc O Sc O O Sc Sc O Sc O O O Lu O O Lu Lu O O Lu O Lu O O O Lu Lu O O O Lu O Lu O O Lu Lu O O Lu O Lu O O O Lu Lu O O O Lu O Lu O O Lu Lu O O Lu O Lu O O O Lu Lu O O O Lu O Lu O O Lu Lu O O Lu O Lu O O O Lu Lu O O O Lu O Lu O O Lu Lu O O Lu O Lu O O O Lu Lu O O O Lu", "substrate_atoms": 120, "positions_from_the_learned_potential_A": [[4.63, 2.94, 6.89], [0.31, 6.83, 6.77], [0.88, 1.27, 6.77], [5.25, 0.99, 6.86], [7.33, 1.28, 7.07], [1.64, 5.37, 7.05], [4.83, 7.36, 7.13], [6.53, 3.29, 7.09], [3.57, 4.7, 6.93], [-1.62, 7.32, 7.22], [0.82, 4.05, 8.25], [4.08, 0.16, 8.27], [3.53, 2.27, 8.41], [6.37, 5.71, 8.56], [1.43, 2.04, 8.58], [4.32, 6.02, 8.51], [2.2, 6.37, 8.68], [-1.22, 3.91, 8.87], [-0.64, 1.82, 8.94], [2.02, 0.05, 8.93], [1.65, 4.88, 10.14], [4.86, 7.3, 10.19], [4.85, 0.72, 10.17], [3.78, 4.79, 10.26], [4.06, 2.74, 10.39], [-1.64, 6.75, 10.36], [6.09, 3.16, 10.44], [1.9, 2.85, 10.52], [-0.4, 5.02, 10.52], [6.89, 1.13, 10.61], [-0.67, 7.93, 11.76], [4.06, 6.17, 11.83], [1.9, 5.99, 11.83], [-0.41, 2.16, 12.0], [-1.42, 4.02, 12.08], [4.26, 0.0, 12.08], [6.09, 5.88, 12.15], [1.62, 1.87, 12.33], [3.78, 2.05, 12.33], [6.35, 0.1, 12.4], [-1.22, 6.89, 13.57], [6.09, 3.02, 13.65], [3.78, 5.22, 13.66], [-0.41, 4.89, 13.73], [1.62, 5.31, 13.82], [7.31, 1.29, 13.82], [1.9, 3.25, 13.91], [0.82, 7.31, 13.98], [0.82, 0.73, 13.98], [4.06, 3.16, 14.07], [3.66, 8.03, 15.24], [6.9, 4.16, 15.31], [-2.17, 6.26, 15.31], [3.51, 1.68, 15.48], [4.26, 6.03, 15.56], [1.42, 2.01, 15.56], [-0.67, 2.34, 15.63], [1.62, 7.89, 15.81], [2.17, 5.8, 15.81], [4.86, 4.02, 15.88], [7.31, 0.86, 17.05], [2.02, 3.29, 17.13], [-0.82, 4.74, 17.14], [0.94, 0.77, 17.21], [-1.62, 6.74, 17.3], [4.06, 2.73, 17.3], [0.41, 7.17, 17.39], [4.74, 6.84, 17.46], [5.27, 1.0, 17.46], [1.22, 5.17, 17.55], [5.01, 3.92, 18.72], [1.22, 2.15, 18.79], [7.58, 1.97, 18.79], [2.43, 6.17, 18.96], [4.26, 0.0, 19.04], [-1.42, 4.02, 19.04], [3.25, 1.86, 19.11], [4.46, 5.88, 19.29], [-1.9, 6.07, 19.29], [0.67, 4.12, 19.36], [4.46, 2.87, 20.53], [0.41, 7.04, 20.61], [0.94, 1.2, 20.62], [5.27, 0.87, 20.69], [7.31, 1.29, 20.78], [1.62, 5.31, 20.78], [4.74, 7.27, 20.87], [6.5, 3.29, 20.94], [3.66, 4.74, 20.94], [-1.62, 7.17, 21.03], [0.82, 4.01, 22.19], [4.06, 0.14, 22.25], [3.51, 2.23, 22.26], [6.36, 5.7, 22.44], [1.42, 2.01, 22.5], [4.26, 6.02, 22.5], [2.17, 6.36, 22.57], [-1.22, 3.88, 22.75], [7.85, 1.78, 22.75], [2.02, 0.0, 22.82], [1.63, 4.88, 23.97], [4.86, 7.31, 24.07], [4.87, 0.73, 24.07], [3.78, 4.78, 24.14], [4.06, 2.73, 24.23], [-1.62, 6.74, 24.23], [6.1, 3.15, 24.33], [1.91, 2.83, 24.4], [-0.41, 5.01, 24.41], [6.91, 1.15, 24.48], [-0.68, 7.97, 25.63], [4.06, 6.17, 25.7], [1.92, 6.01, 25.69], [-0.41, 2.15, 25.88], [-1.41, 4.01, 25.97], [4.26, 0.01, 25.94], [6.08, 5.85, 26.0], [1.62, 1.89, 26.22], [3.79, 2.04, 26.2], [6.34, 0.06, 26.28], [4.96, 4.07, 45.07], [1.58, 7.81, 44.89], [2.07, 5.75, 44.98], [-0.55, 2.47, 44.9], [4.3, 6.03, 44.69], [1.39, 1.93, 44.61], [3.43, 1.61, 44.93], [-2.08, 6.37, 44.49], [6.94, 4.21, 44.46], [6.38, 0.03, 44.45], [4.12, 3.07, 43.39], [0.8, 0.79, 42.99], [0.84, 7.41, 42.99], [1.95, 3.19, 43.06], [1.65, 5.3, 42.91], [7.24, 1.26, 42.97], [-0.41, 4.88, 42.71], [3.87, 5.24, 42.76], [6.15, 3.06, 42.77], [-1.27, 6.89, 42.6], [6.41, 0.06, 41.34], [1.63, 1.97, 41.24], [3.85, 2.17, 41.25], [6.13, 5.94, 41.04], [7.08, 4.01, 40.99], [4.28, 0.02, 40.97], [-0.44, 2.13, 40.92], [1.86, 5.88, 40.76], [4.07, 6.08, 40.73], [-0.7, 8.02, 40.63], [6.95, 1.13, 39.37], [-0.47, 5.0, 39.25], [1.83, 2.8, 39.23], [6.11, 3.16, 39.22], [4.04, 2.7, 39.09], [-1.58, 6.81, 39.09], [3.78, 4.8, 38.97], [4.87, 0.65, 38.95], [4.87, 7.25, 38.94], [1.59, 4.92, 38.82], [-0.74, 8.03, 37.54], [-1.3, 3.87, 37.49], [7.79, 1.72, 37.45], [2.14, 6.31, 37.28], [1.43, 2.02, 37.22], [4.26, 6.04, 37.22], [6.39, 5.76, 37.16], [3.59, 2.32, 36.98], [4.15, 0.17, 36.94], [0.75, 4.04, 36.89], [-1.57, 7.15, 35.61], [3.67, 4.82, 35.49], [6.51, 3.38, 35.48], [4.75, 7.27, 35.46], [7.33, 1.33, 35.34], [1.59, 5.26, 35.34], [5.27, 0.87, 35.21], [1.02, 1.24, 35.2], [0.48, 7.07, 35.18], [4.43, 2.91, 35.06], [0.72, 4.06, 33.78], [4.46, 5.98, 33.73], [-1.85, 6.17, 33.69], [3.3, 1.92, 33.52], [4.27, 0.01, 33.46], [-1.41, 4.03, 33.46], [2.4, 6.13, 33.4], [7.55, 1.89, 33.22], [1.24, 2.07, 33.18], [4.98, 3.99, 33.13], [1.27, 5.14, 31.83], [5.21, 0.99, 31.72], [4.66, 6.8, 31.71], [0.43, 7.17, 31.68], [-1.64, 6.73, 31.56], [4.11, 2.81, 31.56], [0.94, 0.79, 31.43], [-0.82, 4.66, 31.43], [2.04, 3.23, 31.41], [7.27, 0.9, 31.28], [4.94, 4.02, 29.99], [1.53, 7.88, 29.93], [2.08, 5.71, 29.89], [-0.69, 2.31, 29.74], [4.26, 6.04, 29.66], [1.43, 2.02, 29.65], [3.55, 1.75, 29.6], [-2.08, 6.35, 29.45], [6.99, 4.2, 29.39], [6.43, 0.03, 29.36], [4.1, 3.14, 28.03], [0.82, 0.8, 27.93], [0.85, 7.41, 27.9], [1.9, 3.21, 27.83], [1.64, 5.34, 27.74], [7.27, 1.26, 27.79], [-0.43, 4.88, 27.64], [3.86, 5.29, 27.62], [6.17, 3.08, 27.6], [-1.25, 6.91, 27.5]], "relaxed_positions_A": [[4.63, 2.94, 6.89], [0.31, 6.83, 6.77], [0.88, 1.27, 6.77], [5.25, 0.99, 6.86], [7.33, 1.28, 7.07], [1.64, 5.37, 7.05], [4.83, 7.36, 7.13], [6.53, 3.29, 7.09], [3.57, 4.7, 6.93], [-1.62, 7.32, 7.22], [0.82, 4.05, 8.25], [4.08, 0.16, 8.27], [3.53, 2.27, 8.41], [6.37, 5.71, 8.56], [1.43, 2.04, 8.58], [4.32, 6.02, 8.51], [2.2, 6.37, 8.68], [-1.22, 3.91, 8.87], [-0.64, 1.82, 8.94], [2.02, 0.05, 8.93], [1.65, 4.88, 10.14], [4.86, 7.3, 10.19], [4.85, 0.72, 10.17], [3.78, 4.79, 10.26], [4.06, 2.74, 10.39], [-1.64, 6.75, 10.36], [6.09, 3.16, 10.44], [1.9, 2.85, 10.52], [-0.4, 5.02, 10.52], [6.89, 1.13, 10.61], [-0.67, 7.93, 11.76], [4.06, 6.17, 11.83], [1.9, 5.99, 11.83], [-0.41, 2.16, 12.0], [-1.42, 4.02, 12.08], [4.26, 0.0, 12.08], [6.09, 5.88, 12.15], [1.62, 1.87, 12.33], [3.78, 2.05, 12.33], [6.35, 0.1, 12.4], [-1.22, 6.89, 13.57], [6.09, 3.02, 13.65], [3.78, 5.22, 13.66], [-0.41, 4.89, 13.73], [1.62, 5.31, 13.82], [7.31, 1.29, 13.82], [1.9, 3.25, 13.91], [0.82, 7.31, 13.98], [0.82, 0.73, 13.98], [4.06, 3.16, 14.07], [3.66, 8.03, 15.24], [6.9, 4.16, 15.31], [-2.17, 6.26, 15.31], [3.51, 1.68, 15.48], [4.26, 6.03, 15.56], [1.42, 2.01, 15.56], [-0.67, 2.34, 15.63], [1.62, 7.89, 15.81], [2.17, 5.8, 15.81], [4.86, 4.02, 15.88], [7.31, 0.86, 17.05], [2.02, 3.29, 17.13], [-0.82, 4.74, 17.14], [0.94, 0.77, 17.21], [-1.62, 6.74, 17.3], [4.06, 2.73, 17.3], [0.41, 7.17, 17.39], [4.74, 6.84, 17.46], [5.27, 1.0, 17.46], [1.22, 5.17, 17.55], [5.01, 3.92, 18.72], [1.22, 2.15, 18.79], [7.58, 1.97, 18.79], [2.43, 6.17, 18.96], [4.26, 0.0, 19.04], [-1.42, 4.02, 19.04], [3.25, 1.86, 19.11], [4.46, 5.88, 19.29], [-1.9, 6.07, 19.29], [0.67, 4.12, 19.36], [4.46, 2.87, 20.53], [0.41, 7.04, 20.61], [0.94, 1.2, 20.62], [5.27, 0.87, 20.69], [7.31, 1.29, 20.78], [1.62, 5.31, 20.78], [4.74, 7.27, 20.87], [6.5, 3.29, 20.94], [3.66, 4.74, 20.94], [-1.62, 7.17, 21.03], [0.82, 4.01, 22.19], [4.06, 0.14, 22.26], [3.51, 2.23, 22.26], [6.35, 5.7, 22.44], [1.42, 2.01, 22.51], [4.26, 6.03, 22.51], [2.17, 6.36, 22.58], [-1.22, 3.87, 22.76], [7.85, 1.78, 22.76], [2.02, 0.0, 22.82], [1.63, 4.88, 23.99], [4.86, 7.31, 24.08], [4.87, 0.73, 24.07], [3.78, 4.78, 24.15], [4.06, 2.73, 24.24], [-1.63, 6.74, 24.24], [6.1, 3.15, 24.34], [1.91, 2.83, 24.4], [-0.41, 5.02, 24.41], [6.9, 1.15, 24.49], [-0.68, 7.96, 25.64], [4.06, 6.16, 25.72], [1.91, 6.0, 25.7], [-0.41, 2.15, 25.89], [-1.41, 4.01, 25.98], [4.26, 0.01, 25.96], [6.08, 5.86, 26.02], [1.62, 1.88, 26.24], [3.79, 2.04, 26.21], [6.34, 0.07, 26.29], [4.96, 4.08, 45.0], [1.58, 7.82, 44.82], [2.07, 5.75, 44.91], [-0.55, 2.48, 44.83], [4.3, 6.03, 44.62], [1.39, 1.93, 44.54], [3.43, 1.62, 44.86], [-2.08, 6.37, 44.42], [6.94, 4.21, 44.39], [6.38, 0.04, 44.38], [4.12, 3.08, 43.31], [0.8, 0.79, 42.92], [0.84, 7.41, 42.92], [1.95, 3.2, 42.98], [1.65, 5.31, 42.84], [7.24, 1.26, 42.9], [-0.41, 4.89, 42.63], [3.87, 5.24, 42.68], [6.15, 3.06, 42.7], [-1.26, 6.9, 42.53], [6.41, 0.06, 41.26], [1.63, 1.98, 41.17], [3.86, 2.18, 41.18], [6.14, 5.94, 40.96], [7.08, 4.02, 40.92], [4.28, 0.02, 40.9], [-0.44, 2.13, 40.85], [1.86, 5.89, 40.68], [4.07, 6.09, 40.66], [-0.7, 8.03, 40.56], [6.95, 1.13, 39.3], [-0.47, 5.01, 39.18], [1.83, 2.8, 39.16], [6.11, 3.17, 39.15], [4.04, 2.71, 39.02], [-1.58, 6.82, 39.02], [3.79, 4.81, 38.9], [4.87, 0.66, 38.88], [4.87, 7.26, 38.87], [1.59, 4.92, 38.75], [-0.74, 8.04, 37.47], [-1.3, 3.87, 37.42], [7.79, 1.72, 37.38], [2.14, 6.32, 37.21], [1.43, 2.02, 37.14], [4.27, 6.04, 37.14], [6.39, 5.76, 37.08], [3.59, 2.32, 36.91], [4.16, 0.17, 36.87], [0.75, 4.04, 36.82], [-1.57, 7.15, 35.54], [3.67, 4.82, 35.42], [6.51, 3.39, 35.41], [4.75, 7.27, 35.39], [7.33, 1.33, 35.27], [1.59, 5.26, 35.27], [5.27, 0.88, 35.14], [1.02, 1.24, 35.13], [0.48, 7.07, 35.11], [4.43, 2.91, 34.99], [0.72, 4.07, 33.71], [4.46, 5.99, 33.66], [-1.85, 6.17, 33.62], [3.3, 1.92, 33.45], [4.27, 0.01, 33.39], [-1.41, 4.03, 33.39], [2.4, 6.14, 33.33], [7.55, 1.89, 33.15], [1.24, 2.07, 33.11], [4.98, 4.0, 33.06], [1.26, 5.15, 31.79], [5.22, 1.0, 31.67], [4.68, 6.82, 31.65], [0.44, 7.18, 31.63], [-1.63, 6.73, 31.52], [4.1, 2.79, 31.52], [0.94, 0.79, 31.39], [-0.82, 4.68, 31.38], [2.03, 3.24, 31.36], [7.27, 0.9, 31.24], [4.92, 4.02, 29.96], [1.56, 7.89, 29.91], [2.1, 5.73, 29.87], [-0.69, 2.31, 29.71], [4.26, 6.04, 29.64], [1.43, 2.02, 29.64], [3.54, 1.74, 29.58], [-2.1, 6.33, 29.42], [6.97, 4.19, 29.37], [6.45, 0.02, 29.33], [4.09, 3.14, 28.03], [0.83, 0.78, 27.93], [0.84, 7.39, 27.91], [1.91, 3.22, 27.84], [1.64, 5.33, 27.75], [7.28, 1.27, 27.79], [-0.43, 4.88, 27.64], [3.84, 5.28, 27.62], [6.15, 3.07, 27.6], [-1.24, 6.91, 27.5]], "largest_force_eV_per_A": 0.007}, "notes_on_the_results": {"known_limit": "Where our DFT code holds a lanthanide's 4f shell in the core, it uses pslibrary's PAW files with an added f projector. That projector was set by agreement with VASP, so a repeat in VASP isn't wholly independent. ", "warnings": ["In the slab of Lu₂O₃, the elements' potentials have shifted from the bulk's by amounts that differ by 0.26 eV, and their mean places its edges."]}, "run_times": ["structure search with the learned potential PET-MAD and D3 (220 atoms): 841 s on 16 vCPUs (AMD EPYC).", "r²SCAN+rVV10 potentials and edges of a bulk crystal in our DFT code (40 atoms): 10 s on 16 vCPUs (Intel Xeon).", "HSE06 band edges of a bulk crystal in our DFT code (40 atoms): 41 s on 60 vCPUs (AMD EPYC).", "r²SCAN+rVV10 potentials and edges of a bulk crystal in our DFT code (40 atoms): 13 s on 16 vCPUs (AMD EPYC).", "HSE06 band edges of a bulk crystal in our DFT code (40 atoms): 102 s on 60 vCPUs (AMD EPYC).", "r²SCAN+rVV10 relaxation of a slab in our DFT code, 5 runs (100 to 220 atoms): 230 to 4,140 s each on 16 vCPUs (Intel Xeon).", "r²SCAN+rVV10 single point of a slab in our DFT code, 3 runs (220 atoms): 704 to 1,153 s each on 60 vCPUs (Intel Xeon).", "r²SCAN+rVV10 relaxation of a slab in our DFT code, 2 runs (120 atoms): 66 to 122 s each on 16 vCPUs (Intel Xeon).", "r²SCAN+rVV10 single point of a slab in our DFT code, 2 runs (120 atoms): 137 to 204 s each on 16 vCPUs (Intel Xeon).", "r²SCAN+rVV10 single point of a slab in our DFT code, 2 runs (100 atoms): 289 to 446 s each on 16 vCPUs (Intel Xeon)."]}